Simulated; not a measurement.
{"property": "energy of slip along a plane", "host": "WSi2", "host_structure": "C11b", "slip": "slip by 1/2[1 -1 1] on (1 1 0)", "condition": "−2% of biaxial strain", "series": ["The slip by 1/2[1 -1 1] on (1 1 0) in C11b WSi2, by biaxial strain"], "definition": "It's the generalised stacking-fault energy: the excess over the perfect crystal, for each unit of area, as the crystal above a plane slips on that below. Its highest value is the unstable fault energy, and isn't a dislocation's Peierls barrier. On the straight path the atoms and the cell relax only along the normal. Its second half mirrors its first. On the free path they also relax sideways, at right angles to the vector. No atom relaxes along the vector, and the plane keeps its smallest cell, so a lower route may exist. Where the plane has unlike gaps between its layers of atoms, the curve is for one of them, which the structure shows. The strain lies in the fault's plane, and the crystal is free along the normal.", "method": "r²SCAN, with plane waves and PAW, in a leaning periodic cell of 30 atoms with no vacuum, and one slip plane in its 23 Å. The learned potential PET-MAD mapped 187 shifts, up to 1.6 Å to either side of the straight path, in the unstrained neutral crystal. Its lowest route gave the free path's starts. The plane waves faded out smoothly about a cutoff of 330 eV, with Gaussian smearing of 0.2 eV, and energies are taken to zero width. It was relaxed on 8×8×1 k-points, and its energy is on 13×13×2. The DFT code's search for lower electronic states ran on each final structure, and included magnetic ones. PBEsol, RPBE and LDA repeated the highest points as single points on r²SCAN's structures, at 330, 330 and 330 eV. The structures were scaled by 0.999 for PBEsol, 1.011 for RPBE and 0.993 for LDA, which brings the pure host to that functional's own volume. There is no spin–orbit coupling, and no vibration or temperature. Neighbours are listed out to 3.15 Å, or to 1.22 times the nearest one's distance if that is more.", "known_errors": "The energy of slip hasn't been checked against measurements. Cells half as long again moved six curves' tops by 0.3% on average. A search on a wider grid, with about four times the points, found no lower unbroken path for any of 20 curves drawn at random. The effect of strain or of carriers hasn't been checked against measurements.", "geometry_r2SCAN": {"vector_in_the_printed_cells_ang": [-2.186, -3.847, 0.0], "its_length_ang": 4.424, "gap_between_the_atomic_planes_ang": 2.286}, "straight_path": {"highest_energy_mJ_per_m2": {"r2SCAN": 2706, "PBEsol": 2509, "RPBE": 2319, "LDA": 2548}, "agreement": "The methods agree on the sign. They span 387, or 15% of their mean size.", "its_share_of_the_vector": 0.27, "steepest_slope_r2SCAN_GPa": 34.19, "curve_r2SCAN": {"share_of_the_vector": [0.062, 0.125, 0.188, 0.25, 0.27, 0.312, 0.375, 0.438, 0.5], "energy_mJ_per_m2": [317, 1108, 2027, 2667, 2706, 2478, 1713, 920, 598], "restoring_stress_GPa": [21.82, 32.88, 30.31, 9.63, -1.62, -19.65, -31.27, -22.12, 0.0], "expansion_along_the_normal_ang": [0.03, 0.1, 0.19, 0.27, 0.28, 0.24, 0.12, 0.02, -0.01], "shortest_distance_across_the_plane_ang": ["Si–W 2.54", "Si–W 2.53", "Si–W 2.56", "W–Si 2.60", "Si–W 2.60", "Si–W 2.59", "Si–W 2.53", "W–Si 2.53", "Si–Si 2.60"]}, "at_the_highest_point_r2SCAN": {"on_the_coarser_mesh_mJ_per_m2": 2644, "nearest_inequivalent_atoms": [{"element": "Si", "height_ang": -1.39, "neighbours_ang": "1 Si at 2.538, 1 W at 2.556, 2 W at 2.561, 1 Si at 2.569, 2 Si at 2.575, 1 W at 2.580, 1 Si at 2.744, 2 Si at 3.141", "bader_charge_e": 0.0}, {"element": "W", "height_ang": -1.38, "neighbours_ang": "2 Si at 2.558, 5 Si at 2.563, 1 Si at 2.568, 1 Si at 2.600", "bader_charge_e": 0.05}, {"element": "Si", "height_ang": -1.26, "neighbours_ang": "1 Si at 2.538, 1 W at 2.559, 2 W at 2.564, 2 Si at 2.575, 1 W at 2.600, 1 Si at 2.681, 1 W at 2.698", "bader_charge_e": -0.06}, {"element": "Si", "height_ang": 1.14, "neighbours_ang": "1 Si at 2.538, 1 W at 2.559, 2 W at 2.564, 2 Si at 2.575, 1 W at 2.600, 1 Si at 2.681, 1 W at 2.698", "bader_charge_e": -0.06}, {"element": "W", "height_ang": 1.26, "neighbours_ang": "2 Si at 2.558, 5 Si at 2.563, 1 Si at 2.568, 1 Si at 2.600", "bader_charge_e": 0.05}, {"element": "Si", "height_ang": 1.27, "neighbours_ang": "1 Si at 2.538, 1 W at 2.556, 2 W at 2.561, 1 Si at 2.569, 2 Si at 2.575, 1 W at 2.580, 1 Si at 2.744, 2 Si at 3.141", "bader_charge_e": 0.0}], "cell_ang": [[4.424, 0.0, 0.0], [2.185, 3.847, 0.0], [-0.59, -1.039, 23.134]], "atoms_ang": ["W 3.305 1.923 1.020", "Si 1.095 0.637 1.021", "Si 5.514 3.209 1.022", "W 0.000 0.000 3.302", "Si 4.400 2.561 3.309", "Si 2.209 1.286 3.311", "W 3.305 1.923 5.585", "Si 1.095 0.637 5.602", "Si 5.514 3.209 5.592", "W 0.000 0.000 7.865", "Si 4.400 2.561 7.896", "Si 2.209 1.286 7.891", "W 3.305 1.923 10.124", "Si 1.095 0.637 10.112", "Si 5.514 3.209 10.247", "W 1.595 2.808 12.766", "Si 3.810 1.522 12.643", "Si 1.619 0.247 12.778", "W 2.715 0.885 15.025", "Si 0.505 -0.401 14.999", "Si 4.924 2.171 14.994", "W 1.595 2.808 17.305", "Si 3.810 1.522 17.298", "Si 1.619 0.247 17.288", "W 2.715 0.885 19.588", "Si 0.505 -0.401 19.579", "Si 4.924 2.171 19.581", "W 1.595 2.808 21.870", "Si 3.810 1.522 21.868", "Si 1.619 0.247 21.869"]}}, "free_path": {"highest_energy_mJ_per_m2": {"r2SCAN": 2329, "PBEsol": 2128, "RPBE": 1986, "LDA": 2177}, "agreement": "The methods agree on the sign. They span 343, or 16% of their mean size.", "its_share_of_the_vector": 0.28, "curve_r2SCAN": {"share_of_the_vector": [0.062, 0.125, 0.188, 0.25, 0.28, 0.312, 0.375, 0.438, 0.5, 0.562, 0.625, 0.688, 0.75, 0.812, 0.875, 0.938], "energy_mJ_per_m2": [310, 1084, 1931, 2286, 2329, 2268, 1676, 905, 590, 905, 1676, 2268, 2286, 1931, 1084, 310], "restoring_stress_GPa": [21.34, 31.82, 21.43, 5.44, -0.67, -9.68, -28.8, -21.69, -0.02, 21.68, 28.8, 9.67, -5.44, -21.46, -31.82, -21.34], "expansion_along_the_normal_ang": [0.02, 0.08, 0.15, 0.2, 0.2, 0.18, 0.11, 0.01, -0.02, 0.01, 0.11, 0.18, 0.2, 0.15, 0.08, 0.02], "move_to_the_side_ang": [0.04, 0.1, 0.31, 0.5, 0.52, 0.46, 0.14, 0.03, 0.0, -0.03, -0.14, -0.46, -0.5, -0.31, -0.1, -0.04], "shortest_distance_across_the_plane_ang": ["W–Si 2.55", "W–Si 2.55", "Si–W 2.62", "Si–W 2.67", "Si–W 2.67", "Si–W 2.66", "Si–W 2.56", "W–Si 2.54", "Si–Si 2.59", "Si–W 2.54", "W–Si 2.56", "W–Si 2.66", "W–Si 2.67", "W–Si 2.62", "W–Si 2.55", "Si–W 2.55"]}, "at_the_highest_point_r2SCAN": {"on_the_coarser_mesh_mJ_per_m2": 2277, "nearest_inequivalent_atoms": [{"element": "W", "height_ang": -1.41, "neighbours_ang": "2 Si at 2.553, 3 Si at 2.560, 2 Si at 2.566, 1 Si at 2.571, 1 Si at 2.674, 1 W at 2.958", "bader_charge_e": 0.02}, {"element": "Si", "height_ang": -1.4, "neighbours_ang": "1 Si at 2.540, 3 W at 2.560, 2 Si at 2.576, 1 Si at 2.583, 1 W at 2.585, 1 Si at 2.774, 1 Si at 2.845, 1 Si at 3.137", "bader_charge_e": 0.01}, {"element": "Si", "height_ang": -1.2, "neighbours_ang": "1 Si at 2.540, 2 W at 2.566, 1 W at 2.571, 1 Si at 2.577, 1 Si at 2.583, 1 W at 2.673, 1 Si at 2.736, 1 W at 2.758, 1 Si at 2.772, 1 Si at 3.023", "bader_charge_e": -0.05}, {"element": "Si", "height_ang": 1.0, "neighbours_ang": "1 Si at 2.540, 2 W at 2.566, 1 W at 2.571, 1 Si at 2.577, 1 Si at 2.582, 1 W at 2.674, 1 Si at 2.735, 1 W at 2.756, 1 Si at 2.774, 1 Si at 3.023", "bader_charge_e": -0.05}, {"element": "Si", "height_ang": 1.19, "neighbours_ang": "1 Si at 2.540, 1 W at 2.556, 2 W at 2.561, 2 Si at 2.577, 1 Si at 2.582, 1 W at 2.586, 1 Si at 2.772, 1 Si at 2.845, 1 Si at 3.138", "bader_charge_e": 0.01}, {"element": "W", "height_ang": 1.2, "neighbours_ang": "2 Si at 2.553, 1 Si at 2.556, 2 Si at 2.561, 2 Si at 2.566, 1 Si at 2.571, 1 Si at 2.673, 1 W at 2.958", "bader_charge_e": 0.02}], "cell_ang": [[4.424, 0.0, 0.0], [2.185, 3.847, 0.0], [-0.163, -1.332, 23.061]], "atoms_ang": ["W 3.290 1.932 1.134", "Si 1.082 0.645 1.137", "Si 5.499 3.218 1.138", "W 4.410 0.008 3.416", "Si 4.387 2.568 3.425", "Si 2.194 1.295 3.426", "W 3.291 1.931 5.696", "Si 1.082 0.645 5.720", "Si 5.500 3.217 5.707", "W 4.407 0.010 7.976", "Si 4.389 2.567 8.010", "Si 2.191 1.296 8.002", "W 3.285 1.935 10.220", "Si 1.075 0.649 10.230", "Si 5.497 3.219 10.425", "W 2.014 2.519 12.827", "Si 4.226 1.235 12.624", "Si 2.038 -0.042 12.816", "W 3.131 0.598 15.071", "Si 0.922 -0.689 15.045", "Si 5.333 1.887 15.038", "W 2.007 2.523 17.351", "Si 4.223 1.237 17.340", "Si 2.031 -0.037 17.327", "W 3.127 0.600 19.631", "Si 0.918 -0.687 19.621", "Si 5.335 1.886 19.622", "W 2.007 2.523 21.913", "Si 4.223 1.237 21.909", "Si 2.030 -0.037 21.910"]}}, "perfect_crystal_r2SCAN": {"space_group": "I4/mmm (139)", "unstrained_cell_to_which_the_indices_refer": {"a_ang": 3.211, "b_ang": 3.211, "c_ang": 7.804, "alpha": 90.0, "beta": 90.0, "gamma": 90.0}, "bulk_modulus_at_fixed_shape_and_sites_GPa": 237, "stress_xx_yy_zz_GPa_tension_positive": [-14.1, -13.3, 0.0], "atoms": [{"element": "W", "neighbours_ang": "2 Si at 2.556, 4 Si at 2.561, 4 Si at 2.614", "bader_charge_e": 0.02}, {"element": "Si", "neighbours_ang": "1 Si at 2.535, 1 W at 2.556, 2 W at 2.561, 2 Si at 2.572, 2 W at 2.614, 2 Si at 2.624", "bader_charge_e": -0.01}]}, "run_times": ["r²SCAN relaxation of the perfect crystal, in the DFT code (3 atoms): 45 s on 8 vCPUs (AMD EPYC).", "a search of paths of slip on the learned potential PET-MAD (18 atoms): 38 s on 16 vCPUs (Intel Xeon).", "r²SCAN single points of the perfect crystal, in the DFT code (30 atoms): 151 s on 8 vCPUs (Intel Xeon).", "r²SCAN relaxations and single points along a slip, in the DFT code, 26 runs (30 atoms): 123 to 766 s each on 16 vCPUs (AMD EPYC, AMD EPYC 9755, Intel Xeon, Intel Xeon 6975P-C, Intel Xeon Platinum 8259CL, Intel Xeon Platinum 8488C).", "PBEsol search for the perfect crystal's volume, in the DFT code (3 atoms): 11 s on 8 vCPUs (AMD EPYC).", "PBEsol single points on r²SCAN's structures, in the DFT code (30 atoms): 245 s on 16 vCPUs (Intel Xeon).", "RPBE search for the perfect crystal's volume, in the DFT code (3 atoms): 21 s on 8 vCPUs (AMD EPYC).", "RPBE single points on r²SCAN's structures, in the DFT code (30 atoms): 436 s on 16 vCPUs (Intel Xeon).", "LDA search for the perfect crystal's volume, in the DFT code (3 atoms): 15 s on 8 vCPUs (AMD EPYC).", "LDA single points on r²SCAN's structures, in the DFT code (30 atoms): 198 s on 16 vCPUs (AMD EPYC)."]}